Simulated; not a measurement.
{"material": "P-3m1 Sb₂Te(0001) on F-43m CuCl(110)", "family": "metals on semiconductors and insulators", "design": {"substrate": "CuCl", "film": "Sb2Te", "fit": 1}, "method": "One abrupt interface between two stoichiometric slabs in vacuum, at 0 K, with the film strained to the substrate. Indices are on the axes of each space group's standard setting. Each crystal was relaxed beforehand in r²SCAN+rVV10 in VASP. The learned potential PET-MAD ranked its faces and endings, and with D3 chose the arrangement, and but for magnetic metals and some other magnets set the film's thinning and inner displacements and each slab's far face, which DFT holds as they are. r²SCAN+rVV10 in our DFT code (PAW, 480 eV, dipole correction) relaxed up to 6 Å on each side of the interface, and the same atoms of each slab alone, for up to three pairs of endings. The values are those of the pair with the highest work of separation less the cost of its two cuts, which is the potential's less what the bare slabs gain in DFT. Band edges are those of the unstrained bulk crystals in HSE06, plus any spin–orbit shift from r²SCAN in VASP, lined up by the atoms' potentials in each slab's middle, and followed to the interface along any field there.", "check_against_measurements": {"summary": "The barriers were compared with published measurements on 249 pairs, whatever face was measured and with a pair's two barriers related by its measured gap, and were 0.45 eV off for electrons and 0.53 for holes (root mean square), with the largest misses on wide gaps. Their differences between two substrates under one metal beat predicting none, though for electrons only narrowly without the gaps of over 5 eV, but those between two metals on one substrate didn't: they were 0.44 eV off against 0.38, though 70% of those measured at 0.2 eV or more had the right sign. The works were compared with those of 62 pairs, mostly from liquid drops on ceramics or glass and then raised by 28% (the median by which the solid metals' calculated surface energies exceed their liquids' measured surface tensions), and were 0.76 J/m² too high on average, most of all on nitrides, SiC and diamond, and their differences were worse than predicting none (1.04 against 0.54 J/m²). The dipole is unchecked. Where two metals' barriers were calculated to differ by 0.65 eV or more, the measured difference was typically a third of that, so a ranking of metals is the calculation's, and may not hold in real contacts. The 25 electron barriers that were calculated at 0.6 eV or less, with 1.5 eV or more for holes, were 0.5 eV too low on average. About a fifth of the library was added after this comparison: most of its magnets, ordered alloys and semimetals, every crystal of over 24 atoms, and those with Pr, Nd or a noble gas. Eleven electron barriers with those metals, seven of them Cr's, were then 0.77 eV off, or 0.43 without Cr on BN, which was 2.2 eV too low. Three more were stopped unfinished.", "properties": {"electron barrier": {"bar": "missed, with an error in a change of substrate of 0.63 eV, against a bar of 0.40 and 1.31 for predicting no change", "least_change_taken_as_resolved": "0.65 eV"}, "hole barrier": {"bar": "missed, with an error in a change of substrate of 0.80 eV, against a bar of 0.40 and 1.71 for predicting no change", "least_change_taken_as_resolved": "0.8 eV"}}, "failed": {"a barrier's change between two metals on one substrate": "an error of 0.44 eV, against a bar of 0.40 and 0.38 for predicting no change", "work of separation": "an error in a change of 1.04 J/m², against a bar of 0.45 and 0.54 for predicting no change"}}, "known_limit": "Against measurements of liquid metals on crystals with a gap, this method's works of separation did worse than predicting no change. They are those of ideal, clean faces, and can be many times the measured ones, above all on diamond, SiC and nitrides. Our DFT code often warns that a k-mesh, which is shifted off Γ, lacks the crystal's symmetry. For 107 bulk crystals with that warning, the HSE06 gaps were within 0.1 eV of VASP's. Its effect on the slabs is untested.", "warnings": ["Nothing tests whether the two crystals would react, or whether this interface could be grown. Other faces, endings or oxygen contents can give very different values."], "caution": "Some of these results are doubtful; see the notes after them.", "substrate": {"formula": "CuCl", "space_group": "F-43m", "lattice_lengths_A": [5.329, 5.329, 5.329], "face": "(110)", "cells_in_the_ending": 1, "outer_planes_before_relaxing": "CuCl, CuCl at 1.9 Å", "hse06_gap_eV": 2.36, "r2scan_rvv10_gap_without_spin_orbit_coupling_eV": 0.94, "spin_orbit_coupling_included": true, "bare_ionisation_energy_eV": 5.85, "bare_electron_affinity_eV": 3.49}, "film": {"formula": "Sb2Te", "space_group": "P-3m1", "lattice_lengths_A": [4.316, 4.316, 17.768], "face": "(0001)", "cells_in_the_ending": 1, "outer_planes_before_relaxing": "Sb, Sb at 1.5 Å", "note": "The lattice lengths are the unstrained crystal's, and the bare levels the strained film's.", "bare_work_function_eV": 4.32}, "fit": "5 cells of Sb₂Te(0001) on 4 of CuCl(110), with [1-100] along [1-10], in 80.3 Å² and 141 atoms; the film is strained by +0.8% and −1.2% in the plane and +0.5% along its normal", "values": {"electron_barrier_eV": 1.34, "hole_barrier_eV": 1.02, "work_of_separation_J_per_m2": 0.28, "shortest_distance_across_A": 2.48, "interface_dipole_eV": -0.5}, "standard_errors": {"electron_barrier_eV": 0.2, "hole_barrier_eV": 0.2, "interface_dipole_eV": 0.2}, "definitions": {"electron_barrier_eV": "The substrate's conduction edge less the Fermi level.", "hole_barrier_eV": "The Fermi level less the substrate's valence edge.", "work_of_separation_J_per_m2": "The energy to part the interface into two relaxed slabs, with the film still strained.", "shortest_distance_across_A": "The shortest distance between an atom of the substrate and one of the film.", "interface_dipole_eV": "How far joining raises the film's levels against the substrate's, from where a common vacuum level puts them.", "standard_errors": "Rough allowances for tied endings, a field in a slab, charge in r²SCAN's bands or a semimetal's gap on the k-mesh. They aren't statistical, and leave out the method's own error."}, "search": ["the learned potential PET-MAD, with D3's dispersion, relaxed 32 placings of 2 pairs of endings, and has a work of separation of 0.30 J/m² for this one", "CuCl ends, before relaxing and in one cell of its face, in CuCl, CuCl at 1.9 Å", "Sb₂Te ends, before relaxing and in one cell of its face, in Sb, Sb at 1.5 Å"], "other_endings": ["in the same DFT with Sb₂Te ending in Te, Sb at 1.7 Å, which ranks 0.06 J/m² behind: electron barrier 1.37 eV, hole barrier 1.00 eV, dipole −0.48 eV and work of separation 0.22 J/m² (its joined cell's furthest atom, of Cu, moved 1.14 Å; less sure, for charge in r²SCAN's own bands)"], "bonding": "shortest distance across 2.48 Å (Sb–Cu, the film's atom first); contacts within 1.17 times their covalent radii and 0.7 Å of both atoms' shortest: Sb–Cu 5.0 per nm² at 2.48–2.57 Å", "structure": {"cell_A": [[-7.537, 0.0, 0.0], [-3.768, -10.658, 0.0], [0.0, 0.0, 51.84]], "symbols": "Cu Cl Cu Cl Cu Cl Cu Cl Cu Cl Cu Cl Cu Cl Cu Cl Cu Cl Cu Cl Cu Cl Cu Cl Cu Cl Cu Cl Cu Cl Cu Cl Cu Cl Cu Cl Cu Cl Cu Cl Cu Cl Cu Cl Cu Cl Cu Cl Cu Cl Cu Cl Cu Cl Cu Cl Cu Cl Cu Cl Cu Cl Cu Cl Cu Cl Cu Cl Cu Cl Cu Cl Cu Cl Cu Cl Cu Cl Cu Cl Cu Cl Cu Cl Cu Cl Cu Cl Cu Cl Cu Cl Cu Cl Cu Cl Te Sb Te Sb Te Sb Sb Sb Sb Te Sb Te Sb Te Sb Sb Sb Sb Te Sb Te Sb Te Sb Sb Sb Sb Te Sb Te Sb Te Sb Sb Sb Sb Te Sb Te Sb Te Sb Sb Sb Sb", "substrate_atoms": 96, "positions_from_the_learned_potential_A": [[-5.64, -2.46, 7.69], [-7.52, -1.71, 6.62], [-7.52, -6.18, 8.66], [-5.65, -4.49, 8.76], [-5.66, -2.79, 10.23], [-7.54, -1.55, 10.8], [-7.54, -5.33, 12.48], [-5.65, -4.0, 12.48], [-5.65, -2.66, 14.37], [-7.54, -1.33, 14.37], [-7.54, -5.33, 16.25], [-5.65, -4.0, 16.25], [-5.65, -2.66, 18.14], [-7.54, -1.33, 18.14], [-7.54, -5.33, 20.02], [-5.65, -4.0, 20.02], [-5.65, -2.66, 21.91], [-7.54, -1.33, 21.91], [-6.97, -5.87, 23.96], [-5.64, -4.03, 23.74], [-5.58, -2.6, 25.53], [-7.67, -1.52, 25.72], [-7.72, -4.97, 27.56], [-5.66, -4.16, 27.29], [-1.87, -2.46, 7.69], [-3.76, -1.71, 6.62], [-3.75, -6.18, 8.66], [-1.88, -4.49, 8.76], [-1.89, -2.79, 10.23], [-3.77, -1.55, 10.8], [-3.77, -5.33, 12.48], [-1.88, -4.0, 12.48], [-1.88, -2.66, 14.37], [-3.77, -1.33, 14.37], [-3.77, -5.33, 16.25], [-1.88, -4.0, 16.25], [-1.88, -2.66, 18.14], [-3.77, -1.33, 18.14], [-3.77, -5.33, 20.02], [-1.88, -4.0, 20.02], [-1.88, -2.66, 21.91], [-3.77, -1.33, 21.91], [-3.66, -5.22, 23.84], [-1.73, -4.08, 23.69], [-2.44, -2.72, 25.29], [-3.89, -1.17, 26.0], [-3.88, -5.62, 27.75], [-2.2, -4.07, 27.26], [-5.64, -7.79, 7.69], [-7.52, -7.04, 6.62], [-3.75, -0.85, 8.66], [-5.65, -9.82, 8.76], [-5.66, -8.12, 10.23], [-7.54, -6.88, 10.8], [-3.77, 0.0, 12.48], [-5.65, -9.33, 12.48], [-5.65, -7.99, 14.37], [-7.54, -6.66, 14.37], [-7.54, -10.66, 16.25], [-5.65, -9.33, 16.25], [-5.65, -7.99, 18.14], [-7.54, -6.66, 18.14], [-3.77, 0.0, 20.02], [-5.65, -9.33, 20.02], [-5.65, -7.99, 21.91], [-7.54, -6.66, 21.91], [-3.29, -0.53, 23.96], [-5.54, -9.47, 23.69], [-5.87, -7.85, 25.27], [-7.76, -6.71, 25.85], [-7.67, -9.7, 27.67], [-5.59, -9.27, 27.19], [-9.41, -7.79, 7.69], [-3.76, -7.04, 6.62], [-7.52, -0.85, 8.66], [-9.41, -9.82, 8.76], [-9.42, -8.12, 10.23], [-3.77, -6.88, 10.8], [0.0, 0.0, 12.48], [-9.42, -9.33, 12.48], [-9.42, -7.99, 14.37], [-3.77, -6.66, 14.37], [-3.77, -10.66, 16.25], [-9.42, -9.33, 16.25], [-9.42, -7.99, 18.14], [-3.77, -6.66, 18.14], [0.0, 0.0, 20.02], [-9.42, -9.33, 20.02], [-9.42, -7.99, 21.91], [-3.77, -6.66, 21.91], [-7.29, -0.14, 23.97], [-9.24, -9.48, 23.65], [-9.71, -8.1, 25.31], [-3.89, -6.67, 25.6], [-0.19, -0.24, 27.61], [-9.78, -9.31, 27.3], [-6.54, -2.76, 45.22], [-5.27, -4.89, 43.54], [-4.0, -2.76, 41.57], [-6.48, -2.76, 39.64], [-5.22, -4.89, 37.95], [-3.98, -2.76, 35.37], [-6.48, -2.76, 33.86], [-5.16, -4.86, 31.57], [-3.95, -2.73, 30.0], [-2.77, -4.89, 45.22], [-9.04, -7.02, 43.54], [-7.76, -4.89, 41.57], [-2.71, -4.89, 39.64], [-8.98, -7.02, 37.95], [-7.75, -4.89, 35.37], [-2.71, -4.89, 33.85], [-9.02, -7.02, 31.59], [-7.68, -4.96, 30.11], [-10.31, -9.15, 45.22], [-5.27, -0.62, 43.54], [-7.76, -9.15, 41.57], [-10.24, -9.15, 39.64], [-5.22, -0.63, 37.95], [-7.75, -9.15, 35.37], [-10.24, -9.16, 33.86], [-5.2, -0.69, 31.62], [-7.7, -9.21, 30.17], [-6.54, -7.02, 45.22], [-5.27, -9.15, 43.54], [-4.0, -7.02, 41.57], [-6.48, -7.02, 39.64], [-5.22, -9.15, 37.95], [-3.98, -7.02, 35.37], [-6.48, -7.02, 33.86], [-5.14, -9.13, 31.49], [-3.91, -6.9, 29.94], [-2.77, -0.63, 45.22], [-1.5, -2.76, 43.54], [-0.23, -0.62, 41.57], [-2.71, -0.62, 39.64], [-1.45, -2.76, 37.95], [-7.75, -0.63, 35.37], [-2.7, -0.62, 33.85], [-1.48, -2.79, 31.54], [-7.69, -0.69, 30.06]], "relaxed_positions_A": [[-5.64, -2.46, 7.69], [-7.52, -1.71, 6.62], [-7.52, -6.18, 8.66], [-5.65, -4.49, 8.76], [-5.66, -2.79, 10.23], [-7.54, -1.55, 10.8], [-7.54, -5.33, 12.48], [-5.65, -4.0, 12.48], [-5.65, -2.66, 14.37], [-7.54, -1.33, 14.37], [-7.54, -5.33, 16.25], [-5.65, -4.0, 16.25], [-5.65, -2.66, 18.14], [-7.54, -1.33, 18.14], [-7.54, -5.33, 20.02], [-5.65, -4.0, 20.02], [-5.65, -2.66, 21.91], [-7.54, -1.33, 21.91], [-7.04, -5.81, 23.96], [-5.63, -4.02, 23.74], [-5.61, -2.61, 25.59], [-7.67, -1.52, 25.72], [-7.73, -4.99, 27.58], [-5.65, -4.19, 27.29], [-1.87, -2.46, 7.69], [-3.76, -1.71, 6.62], [-3.75, -6.18, 8.66], [-1.88, -4.49, 8.76], [-1.89, -2.79, 10.23], [-3.77, -1.55, 10.8], [-3.77, -5.33, 12.48], [-1.88, -4.0, 12.48], [-1.88, -2.66, 14.37], [-3.77, -1.33, 14.37], [-3.77, -5.33, 16.25], [-1.88, -4.0, 16.25], [-1.88, -2.66, 18.14], [-3.77, -1.33, 18.14], [-3.77, -5.33, 20.02], [-1.88, -4.0, 20.02], [-1.88, -2.66, 21.91], [-3.77, -1.33, 21.91], [-3.64, -5.2, 23.79], [-1.69, -4.08, 23.7], [-2.44, -2.69, 25.28], [-3.9, -1.16, 26.02], [-3.85, -5.65, 27.73], [-2.21, -4.07, 27.26], [-5.64, -7.79, 7.69], [-7.52, -7.04, 6.62], [-3.75, -0.85, 8.66], [-5.65, -9.82, 8.76], [-5.66, -8.12, 10.23], [-7.54, -6.88, 10.8], [-3.77, 0.0, 12.48], [-5.65, -9.33, 12.48], [-5.65, -7.99, 14.37], [-7.54, -6.66, 14.37], [-7.54, -10.66, 16.25], [-5.65, -9.33, 16.25], [-5.65, -7.99, 18.14], [-7.54, -6.66, 18.14], [-3.77, 0.0, 20.02], [-5.65, -9.33, 20.02], [-5.65, -7.99, 21.91], [-7.54, -6.66, 21.91], [-3.32, -0.51, 23.97], [-5.54, -9.46, 23.69], [-5.88, -7.82, 25.26], [-7.77, -6.72, 25.86], [-7.67, -9.69, 27.64], [-5.58, -9.24, 27.2], [-9.41, -7.79, 7.69], [-3.76, -7.04, 6.62], [-7.52, -0.85, 8.66], [-9.41, -9.82, 8.76], [-9.42, -8.12, 10.23], [-3.77, -6.88, 10.8], [0.0, 0.0, 12.48], [-9.42, -9.33, 12.48], [-9.42, -7.99, 14.37], [-3.77, -6.66, 14.37], [-3.77, -10.66, 16.25], [-9.42, -9.33, 16.25], [-9.42, -7.99, 18.14], [-3.77, -6.66, 18.14], [0.0, 0.0, 20.02], [-9.42, -9.33, 20.02], [-9.42, -7.99, 21.91], [-3.77, -6.66, 21.91], [-7.32, -0.13, 23.96], [-9.24, -9.49, 23.65], [-9.7, -8.11, 25.33], [-3.88, -6.67, 25.56], [-0.19, -0.22, 27.61], [-9.8, -9.28, 27.32], [-6.52, -2.77, 45.23], [-5.25, -4.9, 43.55], [-3.98, -2.77, 41.59], [-6.46, -2.77, 39.66], [-5.2, -4.9, 37.97], [-3.96, -2.77, 35.39], [-6.47, -2.77, 33.87], [-5.16, -4.87, 31.56], [-3.96, -2.72, 30.0], [-2.76, -4.9, 45.23], [-9.02, -7.03, 43.55], [-7.75, -4.9, 41.59], [-2.69, -4.9, 39.66], [-8.97, -7.04, 37.97], [-7.73, -4.91, 35.39], [-2.7, -4.91, 33.87], [-9.03, -7.04, 31.6], [-7.7, -4.97, 30.11], [-10.29, -9.17, 45.23], [-5.25, -0.64, 43.55], [-7.75, -9.17, 41.59], [-10.23, -9.17, 39.66], [-5.2, -0.64, 37.97], [-7.73, -9.17, 35.39], [-10.24, -9.17, 33.87], [-5.21, -0.69, 31.63], [-7.7, -9.2, 30.16], [-6.52, -7.04, 45.23], [-5.25, -9.17, 43.55], [-3.98, -7.03, 41.59], [-6.46, -7.03, 39.66], [-5.2, -9.17, 37.97], [-3.96, -7.04, 35.39], [-6.47, -7.03, 33.87], [-5.13, -9.14, 31.48], [-3.91, -6.91, 29.93], [-2.76, -0.64, 45.23], [-1.48, -2.77, 43.55], [-0.21, -0.64, 41.59], [-2.69, -0.64, 39.66], [-1.43, -2.77, 37.97], [-7.73, -0.64, 35.39], [-2.69, -0.63, 33.86], [-1.48, -2.8, 31.54], [-7.69, -0.69, 30.05]], "largest_force_eV_per_A": 0.034}, "notes_on_the_results": {"warnings": ["The Fermi level has reached r²SCAN's own valence band, whose carriers hold it back, so the barriers are less sure. The edges are read just behind the relaxed atoms."]}, "run_times": ["structure search with the learned potential PET-MAD and D3 (141 atoms): 186 s on 16 vCPUs (AMD EPYC).", "r²SCAN+rVV10 potentials and edges of a bulk crystal in our DFT code (2 atoms): 4 s on 16 vCPUs (AMD EPYC).", "HSE06 band edges of a bulk crystal in our DFT code (2 atoms): 5 s on 16 vCPUs (AMD EPYC).", "r²SCAN+rVV10 relaxation of a slab in our DFT code, 5 runs (45 to 141 atoms): 35 to 256 s each on 16 vCPUs (AMD EPYC, Intel Xeon).", "r²SCAN+rVV10 single point of a slab in our DFT code, 2 runs (141 atoms): 283 to 297 s each on 60 vCPUs (AMD EPYC).", "r²SCAN+rVV10 single point of a slab in our DFT code, 3 runs (45 to 96 atoms): 116 to 595 s each on 16 vCPUs (AMD EPYC, Intel Xeon)."]}